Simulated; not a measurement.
{"material": "P4/nmm NdOBr(001) on R-3m Ba₃V₂O₈(0001)", "family": "junctions of semiconductors and insulators", "design": {"substrate": "Ba3V2O8", "film": "NdOBr", "fit": 1}, "method": "One abrupt interface between two stoichiometric slabs in vacuum, at 0 K, with the film strained to the substrate. Indices are on the axes of each space group's standard setting. Each crystal was relaxed beforehand in r²SCAN+rVV10 in VASP. The learned potential PET-MAD ranked its faces and endings, and with D3 chose the arrangement, and but for magnetic metals and some other magnets set the film's thinning and inner displacements and each slab's far face, which DFT holds as they are. r²SCAN+rVV10 in our DFT code (PAW, 480 eV, dipole correction) relaxed up to 6 Å on each side of the interface, and the same atoms of each slab alone, for up to three pairs of endings. The values are those of the pair with the highest work of separation less the cost of its two cuts, which is the potential's less what the bare slabs gain in DFT. Band edges are those of the unstrained bulk crystals in HSE06, plus any spin–orbit shift from r²SCAN in VASP, lined up by the atoms' potentials in each slab's middle, and followed to the interface along any field there.", "check_against_measurements": {"summary": "The valence offsets were compared with published measurements on 103 pairs, whatever face was measured, and the conduction offsets on 40, many of them derived from measured gaps. They were 0.91 and 0.93 eV off (root mean square). Half of the valence offsets were within 0.38 eV, but 19 missed by over 1 eV, and the worst by 3.9 eV. Sorted afterwards, those with a face that is said to be made neutral by a partly filled plane, or with a warning of a field, did no better than predicting no change, and those with a gap of over 6 eV were about 1.2 eV off. The work and the dipole are unchecked. About a fifth of the library was added after this comparison: most of its magnets, ordered alloys and semimetals, every crystal of over 24 atoms, and those with Pr, Nd or a noble gas.", "properties": {"valence offset": {"bar": "missed, with a mean error in a change of 0.92 eV, against a bar of 0.35 and 1.76 for predicting no change", "least_change_taken_as_resolved": "0.95 eV"}, "conduction offset": {"bar": "missed, with a mean error in a change of 0.70 eV, against a bar of 0.35 and 1.42 for predicting no change", "least_change_taken_as_resolved": "0.95 eV"}}}, "known_limit": "Our DFT code often warns that a k-mesh, which is shifted off Γ, lacks the crystal's symmetry. For 107 bulk crystals with that warning, the HSE06 gaps were within 0.1 eV of VASP's. Its effect on the slabs is untested.", "warnings": ["The 4f electrons of Nd are held in the core, as for a trivalent atom, by pslibrary's PAW files with an added f projector that was set by agreement with VASP.", "In real NdOBr, 4f levels can lie inside this gap, which may then be narrower by half an eV or more, and neither code has them.", "Nothing tests how far the two crystals would react in time, or whether this interface could be grown. Other faces, endings or oxygen contents can give very different values."], "substrate": {"formula": "Ba3V2O8", "space_group": "R-3m", "lattice_lengths_A": [5.751, 5.751, 21.286], "face": "(0001)", "cells_in_the_ending": 1, "outer_planes_before_relaxing": "Ba, O₃ at 0.6 Å, V at 1.2 Å, BaO₂ at 2.7 Å", "on_the_relaxed_bare_face": "each element's outermost atom lies at a depth of 0.0 Å for Ba, 0.4 Å for O and 1.0 Å for V", "hse06_gap_eV": 5.34, "r2scan_rvv10_gap_without_spin_orbit_coupling_eV": 4.16, "spin_orbit_coupling_included": true, "bare_ionisation_energy_eV": 5.45, "bare_electron_affinity_eV": 0.11}, "film": {"formula": "NdOBr", "space_group": "P4/nmm", "lattice_lengths_A": [4.047, 4.047, 7.501], "face": "(001)", "cells_in_the_ending": 1, "outer_planes_before_relaxing": "Br, Nd at 1.5 Å, O₂ at 2.7 Å", "on_the_relaxed_bare_face": "each element's outermost atom lies at a depth of 0.0 Å for Br, 1.6 Å for Nd and 2.7 Å for O", "note": "The lattice lengths are the unstrained crystal's, and the bare levels the strained film's.", "hse06_gap_eV": 5.5, "r2scan_rvv10_gap_without_spin_orbit_coupling_eV": 4.92, "spin_orbit_coupling_included": true, "bare_ionisation_energy_eV": 7.81, "bare_electron_affinity_eV": 2.31}, "fit": "5 cells of NdOBr(001) on 3 of Ba₃V₂O₈(0001), with [110] along [1-210], in 85.9 Å² and 207 atoms; the film is strained by +4.4% and +0.5% in the plane and −4.0% along its normal", "values": {"valence_offset_eV": -2.13, "conduction_offset_eV": -1.98, "work_of_separation_J_per_m2": 0.22, "shortest_distance_across_A": 3.5, "interface_dipole_eV": 0.22, "alignment": "staggered (type II), with the lower conduction edge in NdOBr and the higher valence edge in Ba₃V₂O₈"}, "standard_errors": {}, "definitions": {"valence_offset_eV": "The film's valence edge less the substrate's.", "conduction_offset_eV": "The film's conduction edge less the substrate's.", "work_of_separation_J_per_m2": "The energy to part the interface into two relaxed slabs, with the film still strained.", "shortest_distance_across_A": "The shortest distance between an atom of the substrate and one of the film.", "interface_dipole_eV": "How far joining raises the film's levels against the substrate's, from where a common vacuum level puts them."}, "search": ["the learned potential PET-MAD, with D3's dispersion, relaxed 32 placings, and has a work of separation of 0.32 J/m² for this one", "Ba₃V₂O₈ ends, before relaxing and in one cell of its face, in Ba, O₃ at 0.6 Å, V at 1.2 Å, BaO₂ at 2.7 Å", "NdOBr ends, before relaxing and in one cell of its face, in Br, Nd at 1.5 Å, O₂ at 2.7 Å", "the potential has no spin, and was given La in place of Nd"], "other_endings": [], "bonding": "shortest distance across 3.50 Å (Br–Ba, the film's atom first); contacts within 1.17 times their covalent radii and 0.7 Å of both atoms' shortest: Br–Ba 4.7 per nm² at 3.50–3.74 Å", "structure": {"cell_A": [[5.751, 0.0, 0.0], [-2.875, 14.941, 0.0], [0.0, 0.0, 56.0]], "symbols": "Ba O O O V O Ba O V O O O Ba Ba O O O V O Ba O V O O O Ba Ba O O O V O Ba O V O O O Ba Ba O O O V O Ba O V O O O Ba Ba O O O V O Ba O V O O O Ba Ba O O O V O Ba O V O O O Ba Ba O O O V O Ba O V O O O Ba Ba O O O V O Ba O V O O O Ba Ba O O O V O Ba O V O O O Ba Br Nd O O Nd Br Br Nd O O Nd Br Br Nd O O Nd Br Br Nd O O Nd Br Br Nd O O Nd Br Br Nd O O Nd Br Br Nd O O Nd Br Br Nd O O Nd Br Br Nd O O Nd Br Br Nd O O Nd Br Br Nd O O Nd Br Br Nd O O Nd Br Br Nd O O Nd Br Br Nd O O Nd Br Br Nd O O Nd Br", "substrate_atoms": 117, "positions_from_the_learned_potential_A": [[2.88, 4.98, 6.69], [4.27, 2.44, 7.14], [1.5, 2.48, 7.15], [2.85, 0.06, 7.13], [2.88, 1.66, 7.74], [2.87, 14.93, 9.15], [0.0, 3.33, 9.23], [2.88, 1.64, 9.45], [5.75, 0.0, 10.86], [1.48, 4.17, 11.43], [4.27, 4.17, 11.43], [-0.0, 1.62, 11.43], [2.88, 1.66, 12.0], [-0.0, 3.32, 13.64], [1.4, 0.81, 14.21], [4.35, 0.81, 14.21], [2.88, 3.36, 14.21], [5.75, 0.0, 14.79], [0.0, 3.32, 16.24], [2.88, 1.66, 16.37], [2.88, 4.98, 16.5], [-0.0, 3.32, 17.94], [4.35, 2.51, 18.53], [1.4, 2.51, 18.53], [0.0, 4.94, 18.53], [0.0, 0.0, 19.1], [2.88, 1.66, 20.73], [1.4, 4.13, 21.31], [4.35, 4.13, 21.31], [-0.0, 1.7, 21.31], [0.0, 3.32, 21.88], [2.82, 1.65, 23.28], [0.03, 0.02, 23.53], [-0.02, 3.32, 23.58], [2.86, 1.66, 24.99], [1.39, 1.06, 25.61], [4.14, 0.69, 25.56], [3.08, 3.25, 25.57], [-0.0, 3.34, 26.11], [0.01, 9.96, 6.69], [1.39, 7.42, 7.14], [-1.37, 7.46, 7.15], [-0.02, 5.04, 7.13], [0.0, 6.64, 7.74], [2.87, 4.97, 9.15], [2.88, 8.31, 9.23], [0.0, 6.62, 9.45], [2.88, 4.98, 10.86], [-1.4, 9.15, 11.43], [1.4, 9.15, 11.43], [2.88, 6.6, 11.43], [0.0, 6.64, 12.0], [2.88, 8.3, 13.64], [4.27, 5.79, 14.21], [1.48, 5.79, 14.21], [-0.0, 8.35, 14.21], [2.88, 4.98, 14.79], [2.88, 8.3, 16.24], [0.0, 6.64, 16.37], [-0.0, 9.96, 16.5], [2.88, 8.3, 17.94], [1.48, 7.49, 18.53], [4.27, 7.49, 18.53], [2.88, 9.92, 18.53], [2.88, 4.98, 19.1], [-0.0, 6.64, 20.73], [-1.48, 9.11, 21.31], [1.48, 9.11, 21.31], [2.88, 6.68, 21.31], [2.88, 8.3, 21.88], [-0.09, 6.66, 23.27], [2.9, 4.98, 23.52], [2.89, 8.3, 23.58], [-0.03, 6.65, 24.98], [4.28, 6.0, 25.61], [1.28, 5.71, 25.53], [0.17, 8.23, 25.58], [2.82, 8.31, 26.09], [-2.87, 14.94, 6.69], [-1.48, 12.4, 7.14], [1.5, 12.44, 7.15], [2.85, 10.02, 7.13], [2.88, 11.62, 7.74], [-0.0, 9.95, 9.15], [0.0, 13.29, 9.23], [2.88, 11.6, 9.45], [-0.0, 9.96, 10.86], [1.48, 14.13, 11.43], [-1.48, 14.13, 11.43], [0.0, 11.58, 11.43], [2.88, 11.62, 12.0], [-0.0, 13.28, 13.64], [1.4, 10.77, 14.21], [-1.4, 10.77, 14.21], [2.88, 13.33, 14.21], [0.0, 9.96, 14.79], [0.0, 13.28, 16.24], [2.88, 11.62, 16.37], [2.88, 14.94, 16.5], [0.0, 13.28, 17.94], [-1.4, 12.47, 18.53], [1.4, 12.47, 18.53], [0.0, 14.9, 18.53], [0.0, 9.96, 19.1], [2.88, 11.62, 20.73], [1.4, 14.09, 21.31], [-1.4, 14.09, 21.31], [0.0, 11.67, 21.31], [0.0, 13.28, 21.88], [3.07, 11.59, 23.27], [-0.08, 9.95, 23.51], [0.03, 13.28, 23.58], [2.92, 11.61, 24.97], [1.43, 10.96, 25.47], [-1.58, 10.68, 25.66], [3.03, 13.21, 25.56], [0.06, 13.24, 26.08], [1.47, 7.89, 49.31], [1.47, 4.91, 47.72], [0.03, 6.4, 46.52], [2.9, 6.4, 46.53], [1.46, 7.9, 45.33], [1.46, 4.91, 43.83], [1.46, 7.89, 41.83], [1.46, 4.91, 40.36], [0.02, 6.4, 39.23], [2.9, 6.4, 39.23], [1.46, 7.89, 38.1], [1.46, 4.91, 36.63], [1.46, 7.89, 34.63], [1.46, 4.91, 33.18], [0.02, 6.4, 31.96], [2.9, 6.4, 31.96], [1.46, 7.9, 30.8], [1.44, 4.9, 29.13], [1.47, 13.87, 49.31], [1.47, 10.89, 47.72], [0.03, 12.38, 46.52], [2.9, 12.38, 46.53], [1.46, 13.87, 45.33], [1.46, 10.88, 43.83], [1.46, 13.87, 41.83], [1.46, 10.88, 40.36], [0.02, 12.38, 39.23], [2.9, 12.38, 39.23], [1.46, 13.87, 38.1], [1.46, 10.88, 36.63], [1.46, 13.87, 34.63], [1.46, 10.89, 33.18], [0.03, 12.38, 31.95], [2.9, 12.38, 31.96], [1.47, 13.87, 30.79], [1.46, 10.87, 29.12], [-1.41, 10.88, 49.31], [-1.41, 7.9, 47.72], [2.9, 9.39, 46.52], [0.03, 9.39, 46.53], [-1.41, 10.89, 45.33], [-1.41, 7.89, 43.83], [-1.41, 10.88, 41.83], [-1.41, 7.9, 40.36], [2.9, 9.39, 39.23], [0.02, 9.39, 39.23], [-1.41, 10.88, 38.1], [-1.41, 7.89, 36.63], [-1.41, 10.88, 34.63], [-1.41, 7.9, 33.18], [2.9, 9.39, 31.96], [0.02, 9.39, 31.96], [-1.41, 10.89, 30.79], [-1.41, 7.89, 29.18], [4.34, 4.91, 49.31], [4.34, 1.92, 47.72], [2.9, 3.42, 46.52], [0.03, 3.41, 46.53], [4.34, 4.91, 45.33], [4.34, 1.92, 43.83], [4.34, 4.91, 41.83], [4.34, 1.92, 40.36], [2.9, 3.41, 39.23], [0.02, 3.41, 39.23], [4.34, 4.91, 38.1], [4.34, 1.92, 36.63], [4.34, 4.91, 34.63], [4.34, 1.92, 33.18], [2.9, 3.41, 31.96], [0.03, 3.42, 31.96], [4.34, 4.91, 30.79], [4.36, 1.92, 29.14], [1.47, 1.92, 49.31], [-1.41, 13.88, 47.72], [0.03, 0.43, 46.52], [2.9, 0.42, 46.53], [1.46, 1.92, 45.33], [-1.41, 13.87, 43.83], [1.46, 1.92, 41.83], [-1.41, 13.87, 40.36], [0.02, 0.42, 39.23], [2.9, 0.42, 39.23], [1.46, 1.92, 38.1], [-1.41, 13.87, 36.63], [1.46, 1.92, 34.63], [-1.41, 13.88, 33.18], [0.03, 0.43, 31.95], [2.91, 0.43, 31.95], [1.47, 1.93, 30.79], [-1.41, 13.87, 29.17]], "relaxed_positions_A": [[2.88, 4.98, 6.69], [4.27, 2.44, 7.14], [1.5, 2.48, 7.15], [2.85, 0.06, 7.13], [2.88, 1.66, 7.74], [2.87, 14.93, 9.15], [0.0, 3.33, 9.23], [2.88, 1.64, 9.45], [5.75, 0.0, 10.86], [1.48, 4.17, 11.43], [4.27, 4.17, 11.43], [0.0, 1.62, 11.43], [2.88, 1.66, 12.0], [0.0, 3.32, 13.64], [1.4, 0.81, 14.21], [4.35, 0.81, 14.21], [2.88, 3.36, 14.21], [5.75, 0.0, 14.79], [0.0, 3.32, 16.24], [2.88, 1.66, 16.37], [2.88, 4.98, 16.5], [0.0, 3.32, 17.94], [4.35, 2.51, 18.53], [1.4, 2.51, 18.53], [0.0, 4.94, 18.53], [0.0, 0.0, 19.1], [2.88, 1.66, 20.73], [1.4, 4.13, 21.31], [4.35, 4.13, 21.31], [0.0, 1.7, 21.31], [-0.0, 3.32, 21.87], [2.82, 1.67, 23.33], [0.02, 0.02, 23.51], [-0.03, 3.32, 23.58], [2.86, 1.66, 25.04], [1.44, 0.96, 25.66], [4.21, 0.77, 25.61], [2.97, 3.26, 25.64], [0.0, 3.34, 26.06], [0.01, 9.96, 6.69], [1.39, 7.42, 7.14], [-1.37, 7.46, 7.15], [-0.02, 5.04, 7.13], [0.0, 6.64, 7.74], [2.87, 4.97, 9.15], [2.88, 8.31, 9.23], [0.0, 6.62, 9.45], [2.88, 4.98, 10.86], [-1.4, 9.15, 11.43], [1.4, 9.15, 11.43], [2.88, 6.6, 11.43], [0.0, 6.64, 12.0], [2.88, 8.3, 13.64], [4.27, 5.79, 14.21], [1.48, 5.79, 14.21], [0.0, 8.35, 14.21], [2.88, 4.98, 14.79], [2.88, 8.3, 16.24], [0.0, 6.64, 16.37], [0.0, 9.96, 16.5], [2.88, 8.3, 17.94], [1.48, 7.49, 18.53], [4.27, 7.49, 18.53], [2.88, 9.92, 18.53], [2.88, 4.98, 19.1], [0.0, 6.64, 20.73], [-1.48, 9.11, 21.31], [1.48, 9.11, 21.31], [2.88, 6.68, 21.31], [2.88, 8.3, 21.87], [-0.1, 6.65, 23.32], [2.92, 4.97, 23.51], [2.89, 8.3, 23.58], [-0.02, 6.64, 25.03], [4.34, 5.89, 25.68], [1.36, 5.79, 25.57], [0.08, 8.24, 25.63], [2.83, 8.3, 26.04], [-2.87, 14.94, 6.69], [-1.48, 12.4, 7.14], [1.5, 12.44, 7.15], [2.85, 10.02, 7.13], [2.88, 11.62, 7.74], [-0.0, 9.95, 9.15], [0.0, 13.29, 9.23], [2.88, 11.6, 9.45], [-0.0, 9.96, 10.86], [1.48, 14.13, 11.43], [-1.48, 14.13, 11.43], [0.0, 11.58, 11.43], [2.88, 11.62, 12.0], [0.0, 13.28, 13.64], [1.4, 10.77, 14.21], [-1.4, 10.77, 14.21], [2.88, 13.33, 14.21], [0.0, 9.96, 14.79], [0.0, 13.28, 16.24], [2.88, 11.62, 16.37], [2.88, 14.94, 16.5], [0.0, 13.28, 17.94], [-1.4, 12.47, 18.53], [1.4, 12.47, 18.53], [0.0, 14.9, 18.53], [0.0, 9.96, 19.1], [2.88, 11.62, 20.73], [1.4, 14.09, 21.31], [-1.4, 14.09, 21.31], [0.0, 11.67, 21.31], [0.0, 13.28, 21.87], [3.07, 11.58, 23.33], [-0.08, 9.95, 23.5], [0.02, 13.29, 23.58], [2.91, 11.61, 25.03], [1.44, 10.89, 25.52], [-1.55, 10.75, 25.75], [2.93, 13.22, 25.61], [0.05, 13.26, 26.04], [1.46, 7.9, 49.14], [1.47, 4.92, 47.55], [0.03, 6.41, 46.35], [2.9, 6.41, 46.36], [1.46, 7.9, 45.16], [1.46, 4.91, 43.66], [1.46, 7.9, 41.66], [1.46, 4.91, 40.19], [0.02, 6.41, 39.06], [2.9, 6.41, 39.06], [1.46, 7.9, 37.93], [1.46, 4.91, 36.46], [1.46, 7.9, 34.46], [1.46, 4.91, 33.0], [0.02, 6.41, 31.86], [2.89, 6.4, 31.86], [1.46, 7.9, 30.74], [1.43, 4.89, 29.14], [1.46, 13.88, 49.14], [1.47, 10.89, 47.55], [0.03, 12.39, 46.35], [2.9, 12.38, 46.36], [1.46, 13.88, 45.16], [1.46, 10.89, 43.66], [1.46, 13.88, 41.66], [1.46, 10.89, 40.19], [0.02, 12.38, 39.06], [2.9, 12.38, 39.06], [1.46, 13.88, 37.93], [1.46, 10.89, 36.46], [1.46, 13.88, 34.46], [1.46, 10.89, 32.99], [0.03, 12.38, 31.86], [2.9, 12.38, 31.85], [1.47, 13.88, 30.74], [1.46, 10.89, 29.13], [-1.41, 10.89, 49.14], [-1.41, 7.91, 47.55], [2.9, 9.4, 46.35], [0.03, 9.4, 46.36], [-1.41, 10.89, 45.16], [-1.41, 7.9, 43.66], [-1.41, 10.89, 41.66], [-1.41, 7.9, 40.19], [2.9, 9.39, 39.06], [0.02, 9.4, 39.06], [-1.41, 10.89, 37.93], [-1.41, 7.9, 36.46], [-1.41, 10.89, 34.46], [-1.42, 7.9, 32.99], [2.9, 9.4, 31.86], [0.02, 9.39, 31.86], [-1.41, 10.89, 30.71], [-1.43, 7.89, 29.18], [4.34, 4.91, 49.14], [4.34, 1.93, 47.55], [2.9, 3.42, 46.35], [0.03, 3.42, 46.36], [4.34, 4.92, 45.16], [4.34, 1.92, 43.66], [4.34, 4.91, 41.66], [4.34, 1.93, 40.19], [2.9, 3.42, 39.06], [0.02, 3.42, 39.06], [4.34, 4.91, 37.93], [4.34, 1.92, 36.46], [4.34, 4.91, 34.46], [4.34, 1.92, 33.0], [2.9, 3.42, 31.86], [0.02, 3.42, 31.87], [4.34, 4.91, 30.73], [4.36, 1.94, 29.15], [1.46, 1.92, 49.14], [-1.41, 13.88, 47.55], [0.03, 0.43, 46.35], [2.9, 0.43, 46.36], [1.46, 1.93, 45.16], [-1.41, 13.88, 43.66], [1.46, 1.92, 41.66], [-1.41, 13.88, 40.19], [0.02, 0.43, 39.06], [2.9, 0.43, 39.06], [1.46, 1.92, 37.93], [-1.41, 13.88, 36.46], [1.46, 1.92, 34.46], [-1.41, 13.87, 32.99], [0.03, 0.43, 31.86], [2.91, 0.43, 31.86], [1.46, 1.93, 30.73], [-1.39, 13.88, 29.18]], "largest_force_eV_per_A": 0.049}, "run_times": ["structure search with the learned potential PET-MAD and D3 (207 atoms): 587 s on 16 vCPUs (AMD EPYC).", "r²SCAN+rVV10 potentials and edges of a bulk crystal in our DFT code, 2 runs (6 to 13 atoms): 6 to 9 s each on 16 vCPUs (AMD EPYC).", "HSE06 band edges of a bulk crystal in our DFT code (13 atoms): 21 s on 16 vCPUs (AMD EPYC).", "HSE06 band edges of a bulk crystal in our DFT code (6 atoms): 27 s on 16 vCPUs (AMD EPYC).", "r²SCAN+rVV10 relaxation of a slab in our DFT code, 3 runs (90 to 207 atoms): 168 to 1,279 s each on 16 vCPUs (Intel Xeon).", "r²SCAN+rVV10 single point of a slab in our DFT code, 3 runs (90 to 207 atoms): 65 to 389 s each on 16 vCPUs (Intel Xeon)."]}